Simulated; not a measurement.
{"formula": "PdPt2Sn6", "space_group": "P-3m1", "property": "plasma frequency and Fermi velocity", "method": {"name": "r²SCAN", "program": "The DFT code and BoltzTraP2 26.3.1", "known_error": "In our tests on 28 metals, its plasma frequencies missed the measured ones by 13% in the median and were mostly too high, most of all in the magnets Fe and FeSn, at 1.7 and 2.6 times the measured."}, "notes": ["BoltzTraP2 interpolated the bands from 846 irreducible k-points. The sums over the Fermi surface are at 300 K, without spin–orbit coupling. The plasma frequency is Drude's, unscreened. All electrons are taken to have one mean free path λ, which isn't calculated. Correlations that make electrons heavier are left out."], "structure": {"cell": {"a": 4.585, "c": 11.208}, "sites": [["Pd", "1a", 0, 0, 0], ["Pt", "2d", "1/3", "2/3", 0.336], ["Sn", "2c", 0, 0, 0.2492], ["Sn", "2d", "1/3", "2/3", 0.0825], ["Sn", "2d", "1/3", "2/3", 0.5843]], "relaxed_in": "r²SCAN", "starting_structure": "a guess, made by putting other elements into another crystal's structure, and relaxing or resizing it with learned potentials"}, "values": {"plasma_frequency_eV": 5.65, "rms_fermi_velocity_1e5_m_per_s": 9.87, "resistivity_times_mean_free_path_1e-16_ohm_m2": 15.8, "lowest_plasma_frequency_eV": 5.23, "highest_plasma_frequency_eV": 5.84, "resistivity_times_mean_free_path_along_best_axis_1e-16_ohm_m2": 14.5, "resistivity_times_mean_free_path_along_worst_axis_1e-16_ohm_m2": 19.3}, "ground_state": {"method": "r²SCAN", "program": "dft", "energy_above_hull_meV_per_atom": 1, "magnetic_order": "none"}, "notes_on_the_results": {"notes": ["The plasma frequency is 5.84 eV in the ab plane and 5.23 along c, with a root mean square of 5.65. On their own k-mesh, these sums have 0.28 states per eV and atom at the Fermi level.", "The resistivity times λ is 14.5 × 10⁻¹⁶ Ω m² in the ab plane and 19.3 along c, with a harmonic mean of 15.8."]}, "run_times": {"this_property": ["r²SCAN single point with band energies (9 atoms, 243 k-points, bands at 54 k-points): 19 s on 4 vCPUs (AMD EPYC).", "r²SCAN single point with band energies, 6 runs (9 atoms, 243 k-points): from 9 s (bands at 119 k-points) to 24 s (bands at 846 k-points) on 16 vCPUs (AMD EPYC), summing to 96 s.", "BoltzTraP2, band interpolation and Boltzmann transport, 4 runs (9 atoms, 8 bands): from 10 s (54 irreducible k-points) to 18 s (846 irreducible k-points) on 4 vCPUs (Intel Xeon), summing to 54 s.", "Together these used 30 vCPU-minutes."]}}